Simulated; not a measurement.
{"series": "Wet etching by HO₂⁻, keeping its O–O bond, with 3 further water molecules: Si(SiH₃)–SiH₃, with H or OH on the centre", "what_changes": "the number of OH groups on the centre", "about": "These values are gathered from the members' own records, and the series may have further members that aren't given here. A pair of members is compared in the methods that have both. The methods disagree on it if two put it in opposite orders, each by more than any stated margin, and it's otherwise too close to tell if one is within that margin. Signs are counted likewise. A percentage is null where the mean size is within the margin. Agreement between methods doesn't show that they're right.", "quantities": [{"quantity": "the free-energy barrier at 25 °C, in kJ/mol, as the largest rise from the separate reactants, their complex or an intermediate", "methods_and_checks": ["Each cluster is a free molecule, whose name gives the bond that breaks after a dash, or as atoms 1 and 2 of its SMILES, and one step's rate isn't a film's etch rate. The functionals' values are def2-TZVPD single points by PySCF 2.15.1, in SMD water unless another continuum is named, on B3LYP-D4's structures, which a learned potential proposed, and with B3LYP-D4's vibrations. Any CCSD(T) is Psi4 1.11's DLPNO, with MP2's correction to the basis limit and ωB97M-V's solvation. The separate reactants are the cluster alone, and the etchant with its waters, each at 1 mol/L but for water, which is pure. Every method's barrier is along the path whose top is the lowest found by ωB97M-V, though it may start from a minimum beside that path, and every method's highest free energy is on that same path, which needn't be the lowest by the other methods. These calculations missed their check against measurements. ωB97M-V's barriers are 13 kJ/mol (17%) off on average for molecules in water, and order 49 of 53 clearly different pairs rightly, but its differences are about as far off as the measured ones are large. Against films' etch rates it's 27 kJ/mol (30%) off for Si, Ge and their compounds, and 44 (54%) too low for metals' oxides. It orders only 24 of 35 clear pairs of films rightly, and wrongly makes nitride faster than silica in dilute HF, and Ge slower than Si in H₂O₂."], "members": [{"member": "SiH₂(SiH₃)–SiH₃", "note": "Associative. Its record lists a doubt.", "ωB97M-V": 75.6, "PBE0-D3(BJ)": 86.7, "r²SCAN-D4": 83.9, "LC-ωPBE-D3(BJ)": 99.6, "CCSD(T)": 86.9, "ωB97M-V in C-PCM": 66.9}, {"member": "Si(SiH₃)(OH)₂–SiH₃", "note": "Associative.", "ωB97M-V": 25.9, "PBE0-D3(BJ)": 39.6, "r²SCAN-D4": 37.5, "LC-ωPBE-D3(BJ)": 49.8, "CCSD(T)": 32.9, "ωB97M-V in C-PCM": 28.4}], "agreement": {"margin": 4.0, "all methods": {"on_each_member's_sign": {"agree": 2, "disagree": 0}, "on_each_pair's_order": {"agree": 1, "disagree": 0}}, "PBE0-D3(BJ) against ωB97M-V": {"on_each_member's_sign": {"agree": 2, "disagree": 0}, "on_each_pair's_order": {"agree": 1, "disagree": 0}, "mean_difference": 12.4, "mean_absolute_difference_as_percent_of_the_mean_size": 24.4, "mean_absolute_difference_in_changes_between_members_as_percent_of_their_mean_size": 5.2}, "r²SCAN-D4 against ωB97M-V": {"on_each_member's_sign": {"agree": 2, "disagree": 0}, "on_each_pair's_order": {"agree": 1, "disagree": 0}, "mean_difference": 9.95, "mean_absolute_difference_as_percent_of_the_mean_size": 19.6, "mean_absolute_difference_in_changes_between_members_as_percent_of_their_mean_size": 6.6}, "LC-ωPBE-D3(BJ) against ωB97M-V": {"on_each_member's_sign": {"agree": 2, "disagree": 0}, "on_each_pair's_order": {"agree": 1, "disagree": 0}, "mean_difference": 23.9, "mean_absolute_difference_as_percent_of_the_mean_size": 47.2, "mean_absolute_difference_in_changes_between_members_as_percent_of_their_mean_size": 0.2}, "CCSD(T) against ωB97M-V": {"on_each_member's_sign": {"agree": 2, "disagree": 0}, "on_each_pair's_order": {"agree": 1, "disagree": 0}, "mean_difference": 9.15, "mean_absolute_difference_as_percent_of_the_mean_size": 18.0, "mean_absolute_difference_in_changes_between_members_as_percent_of_their_mean_size": 8.7}, "ωB97M-V in C-PCM against ωB97M-V": {"on_each_member's_sign": {"agree": 2, "disagree": 0}, "on_each_pair's_order": {"agree": 1, "disagree": 0}, "mean_difference": -3.1, "mean_absolute_difference_as_percent_of_the_mean_size": 11.0, "mean_absolute_difference_in_changes_between_members_as_percent_of_their_mean_size": 22.5}}}, {"quantity": "the path's highest free energy above the separate reactants at 25 °C, in kJ/mol", "methods_and_checks": ["Each cluster is a free molecule, whose name gives the bond that breaks after a dash, or as atoms 1 and 2 of its SMILES, and one step's rate isn't a film's etch rate. The functionals' values are def2-TZVPD single points by PySCF 2.15.1, in SMD water unless another continuum is named, on B3LYP-D4's structures, which a learned potential proposed, and with B3LYP-D4's vibrations. Any CCSD(T) is Psi4 1.11's DLPNO, with MP2's correction to the basis limit and ωB97M-V's solvation. The separate reactants are the cluster alone, and the etchant with its waters, each at 1 mol/L but for water, which is pure. Every method's barrier is along the path whose top is the lowest found by ωB97M-V, though it may start from a minimum beside that path, and every method's highest free energy is on that same path, which needn't be the lowest by the other methods. These calculations missed their check against measurements. ωB97M-V's barriers are 13 kJ/mol (17%) off on average for molecules in water, and order 49 of 53 clearly different pairs rightly, but its differences are about as far off as the measured ones are large. Against films' etch rates it's 27 kJ/mol (30%) off for Si, Ge and their compounds, and 44 (54%) too low for metals' oxides. It orders only 24 of 35 clear pairs of films rightly, and wrongly makes nitride faster than silica in dilute HF, and Ge slower than Si in H₂O₂."], "members": [{"member": "SiH₂(SiH₃)–SiH₃", "ωB97M-V": 75.6, "PBE0-D3(BJ)": 86.7, "r²SCAN-D4": 83.9, "LC-ωPBE-D3(BJ)": 99.6, "CCSD(T)": 86.9, "ωB97M-V in C-PCM": 66.9}, {"member": "Si(SiH₃)(OH)₂–SiH₃", "ωB97M-V": 25.5, "PBE0-D3(BJ)": 33.6, "r²SCAN-D4": 27.6, "LC-ωPBE-D3(BJ)": 49.8, "CCSD(T)": 32.9, "ωB97M-V in C-PCM": 21.1}], "agreement": {"margin": 4.0, "all methods": {"on_each_member's_sign": {"agree": 2, "disagree": 0}, "on_each_pair's_order": {"agree": 1, "disagree": 0}}, "PBE0-D3(BJ) against ωB97M-V": {"on_each_member's_sign": {"agree": 2, "disagree": 0}, "on_each_pair's_order": {"agree": 1, "disagree": 0}, "mean_difference": 9.6, "mean_absolute_difference_as_percent_of_the_mean_size": 19.0, "mean_absolute_difference_in_changes_between_members_as_percent_of_their_mean_size": 6.0}, "r²SCAN-D4 against ωB97M-V": {"on_each_member's_sign": {"agree": 2, "disagree": 0}, "on_each_pair's_order": {"agree": 1, "disagree": 0}, "mean_difference": 5.2, "mean_absolute_difference_as_percent_of_the_mean_size": 10.3, "mean_absolute_difference_in_changes_between_members_as_percent_of_their_mean_size": 12.4}, "LC-ωPBE-D3(BJ) against ωB97M-V": {"on_each_member's_sign": {"agree": 2, "disagree": 0}, "on_each_pair's_order": {"agree": 1, "disagree": 0}, "mean_difference": 24.1, "mean_absolute_difference_as_percent_of_the_mean_size": 47.8, "mean_absolute_difference_in_changes_between_members_as_percent_of_their_mean_size": 0.6}, "CCSD(T) against ωB97M-V": {"on_each_member's_sign": {"agree": 2, "disagree": 0}, "on_each_pair's_order": {"agree": 1, "disagree": 0}, "mean_difference": 9.35, "mean_absolute_difference_as_percent_of_the_mean_size": 18.5, "mean_absolute_difference_in_changes_between_members_as_percent_of_their_mean_size": 7.8}, "ωB97M-V in C-PCM against ωB97M-V": {"on_each_member's_sign": {"agree": 2, "disagree": 0}, "on_each_pair's_order": {"agree": 1, "disagree": 0}, "mean_difference": -6.55, "mean_absolute_difference_as_percent_of_the_mean_size": 13.0, "mean_absolute_difference_in_changes_between_members_as_percent_of_their_mean_size": 8.6}}}]}